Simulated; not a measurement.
{"formula": "K3CaIrO6", "space_group": "R-3c", "property": "Bader charges", "method": {"name": "r²SCAN, with Bader's analysis of the density", "program": "our DFT code", "known_error": "In our tests on over 100 crystals, our DFT code's and VASP's mean charges of an element differed by 0.01 e in the median, and by about 0.3 e at most, in perchlorates, where our DFT code's match a calculation with all the electrons."}, "notes": ["A Bader charge is not an oxidation state: in a salt it's usually smaller, and in an alloy it also counts how the atoms share the space.", "Our own script averages the atoms' charges, and gives any maximum of the density on a bond between two like atoms of a non-metal or metalloid to those atoms.", "Electrons between the atoms, as in an electride, count as an atom's unless the density has a maximum there.", "The values leave out spin–orbit coupling.", "The remaining notes are on the crystal's structure and ground state.", "Without a U, r²SCAN can turn an insulating oxide or halide with moments into a metal.", "The magnetic orders were compared without spin–orbit coupling, which is strong on Ir, and can change which is lowest.", "r²SCAN can give a metal moments that are too large, or that the real one lacks, and can choose the wrong order."], "caution": "The crystal's structure or ground state is in some doubt; see the notes after the results.", "structure": {"cell": {"a": 10.276, "c": 11.603}, "sites": [["K", "18e", 0.3595, 0, 0.25], ["Ca", "6a", 0, 0, 0.25], ["Ir", "6b", 0, 0, 0], ["O", "36f", 0.0159, 0.1559, 0.4008]], "relaxed_in": "r²SCAN", "starting_structure": "a guess, made by putting other elements into another crystal's structure, and relaxing or resizing it with learned potentials"}, "values": {"mean_charges_e": {"K": 0.85, "Ca": 1.55, "Ir": 2.34, "O": -1.08}, "mean_basin_volumes_Å3": {"K": 19.3, "Ca": 12.9, "Ir": 10.0, "O": 16.0}}, "ground_state": {"method": "r²SCAN", "program": "our DFT code", "energy_above_hull_meV_per_atom": 26, "magnetic_order": "ferromagnetic"}, "notes_on_the_results": {"notes": ["The remaining notes are on the crystal's structure and ground state.", "The Ir ions lie on a symmetry axis and, by a rough count from the net moment, may have their d level partly filled. Uniform strains that split it led to no clearly lower state, but no run started from a Jahn–Teller distortion that alternates from ion to ion. So r²SCAN could have missed a gap that needs such a distortion, or an order of the orbitals or charges."]}, "run_times": {"this_property": ["Our DFT code, r²SCAN single point with Bader charges (22 atoms, 8×8×8 k-mesh, spin-polarised): 58 s on 16 vCPUs (Intel Xeon)."]}}